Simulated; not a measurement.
{"material": "Cmcm Gd₃NbO₇(100) on Fddd Sc₂S₃(001)", "family": "junctions of semiconductors and insulators", "design": {"substrate": "Sc2S3", "film": "Gd3NbO7", "fit": 1}, "method": "One abrupt interface between two stoichiometric slabs in vacuum, at 0 K, with the film strained to the substrate. The bulk runs that line the slabs up are on that build too, but HSE06's edges are from an earlier one, and keep the places that they have there against the middle of r²SCAN+rVV10's gap. Indices are on the axes of each space group's standard setting. Each crystal was relaxed beforehand in r²SCAN+rVV10 in VASP. The learned potential PET-MAD ranked its faces and endings, and with D3 chose the arrangement, and but for magnetic metals and some other magnets set the film's thinning and inner displacements and each slab's far face, which DFT at first holds as they are. On earlier builds of our DFT code (PAW, 480 eV, dipole correction), r²SCAN+rVV10 first relaxed up to 6 Å on each side of the interface, and the same atoms of each slab alone, for up to three pairs of endings. The reported pair is the one that then had the highest work of separation less the cost of its two cuts, which is the potential's less what the bare slabs gain in DFT. Our DFT code's own optimiser moved every atom of the film, in the joined cell and alone, and the substrate's outer layers in the joined cell. The bare substrate stayed as it was. Band edges are those of the unstrained bulk crystals in HSE06, plus any spin–orbit shift, lined up by the atoms' potentials in each slab's middle, and followed to the interface along any field there. The spin–orbit shifts of Gd₃NbO₇ are from r²SCAN in VASP.", "check_against_measurements": {"summary": "The valence offsets were compared with published measurements on 103 pairs, whatever face was measured, and the conduction offsets on 40, many of them derived from measured gaps. They were 0.91 and 0.93 eV off (root mean square). Half of the valence offsets were within 0.38 eV, but 19 missed by over 1 eV, and the worst by 3.9 eV. Sorted afterwards, those with a face that is said to be made neutral by a partly filled plane, or with a warning of a field, did no better than predicting no change, and those with a gap of over 6 eV were about 1.2 eV off. The work and the dipole are unchecked. About a fifth of the library was added after this comparison: most of its magnets, ordered alloys and semimetals, every crystal of over 24 atoms, and those with Pr, Nd or a noble gas.", "properties": {"valence offset": {"bar": "missed, with a mean error in a change of 0.92 eV, against a bar of 0.35 and 1.76 for predicting no change", "least_change_taken_as_resolved": "0.95 eV"}, "conduction offset": {"bar": "missed, with a mean error in a change of 0.70 eV, against a bar of 0.35 and 1.42 for predicting no change", "least_change_taken_as_resolved": "0.95 eV"}}}, "known_limit": "Our DFT code often warns that a k-mesh, which is shifted off Γ, lacks the crystal's symmetry. For 107 bulk crystals with that warning, the HSE06 gaps were within 0.1 eV of VASP's. Its effect on the slabs is untested.", "warnings": ["Nothing tests how far the two crystals would react in time, or whether this interface could be grown. Other faces, endings or oxygen contents can give very different values."], "caution": "Some of these results are doubtful; see the notes after them.", "substrate": {"formula": "Sc2S3", "space_group": "Fddd", "lattice_lengths_A": [7.385, 10.382, 22.053], "face": "(001)", "cells_in_the_ending": 1, "outer_planes_before_relaxing": "ScS₂, Sc₂S₂ at 1.8 Å", "on_the_relaxed_bare_face": "each element's outermost atom lies at a depth of 0.0 Å for S and 0.3 Å for Sc", "hse06_gap_eV": 1.93, "r2scan_rvv10_gap_without_spin_orbit_coupling_eV": 1.31, "spin_orbit_coupling_included": false, "bare_ionisation_energy_eV": 6.01, "bare_electron_affinity_eV": 4.08}, "film": {"formula": "Gd3NbO7", "space_group": "Cmcm", "lattice_lengths_A": [7.429, 10.543, 7.512], "face": "(100)", "cells_in_the_ending": 1, "outer_planes_before_relaxing": "Gd₂O₄, Gd₂Nb₂O₆ at 1.7 Å (the cut goes through a plane of Gd₄O₄, and leaves it partly filled, with Gd₂O₄)", "on_the_relaxed_bare_face": "each element's outermost atom lies at a depth of 0.0 Å for Gd, 0.2 Å for O and 1.5 Å for Nb", "note": "The lattice lengths are the unstrained crystal's, and the bare levels the strained film's.", "hse06_gap_eV": 4.26, "r2scan_rvv10_gap_without_spin_orbit_coupling_eV": 3.23, "spin_orbit_coupling_included": true, "bare_ionisation_energy_eV": 4.48, "bare_electron_affinity_eV": 0.22}, "fit": "1 cell of Gd₃NbO₇(100) on 2 of Sc₂S₃(001), with [001] along [100], in 76.7 Å² and 190 atoms; the film is strained by −1.5% and −1.7% in the plane, and started at +2.5% along its normal", "values": {"valence_offset_eV": -1.71, "conduction_offset_eV": 0.61, "work_of_separation_J_per_m2": 2.36, "shortest_distance_across_A": 2.01, "interface_dipole_eV": -3.24, "alignment": "straddling (type I), with the lower conduction edge in Sc₂S₃ and the higher valence edge in Sc₂S₃"}, "standard_errors": {}, "definitions": {"valence_offset_eV": "The film's valence edge less the substrate's.", "conduction_offset_eV": "The film's conduction edge less the substrate's.", "work_of_separation_J_per_m2": "The energy to part the interface into two relaxed slabs, with the film still strained.", "shortest_distance_across_A": "The shortest distance between an atom of the substrate and one of the film.", "interface_dipole_eV": "How far joining raises the film's levels against the substrate's, from where a common vacuum level puts them."}, "search": ["the learned potential PET-MAD, with D3's dispersion, relaxed 48 placings of 3 pairs of endings, and has a work of separation of 2.27 J/m² for this one", "Sc₂S₃ ends, before relaxing and in one cell of its face, in ScS₂, Sc₂S₂ at 1.8 Å", "Gd₃NbO₇ ends, before relaxing and in one cell of its face, in Gd₂O₄, Gd₂Nb₂O₆ at 1.7 Å (the cut goes through a plane of Gd₄O₄, and leaves it partly filled, with Gd₂O₄)", "the potential has no spin, and was given Y in place of Gd"], "other_endings": ["ranked 0.28 J/m² behind, while the films were nearly rigid, was the pair with Gd₃NbO₇ ending in O, Gd₂O₃ at 0.7 Å, Gd₂Nb₂O₆ at 2.3 Å (the cut goes through a plane of Gd₂O₄, and leaves it partly filled, with O)", "ranked 1.19 J/m² behind, while the films were nearly rigid, was the pair with Gd₃NbO₇ ending in Gd₂, O₄ at 0.5 Å, Gd₂Nb₂O₆ at 2.0 Å (the cut goes through a plane of Gd₄O₄, and leaves it partly filled, with Gd₂)", "only the first pair of endings had its film freed, so the others' values aren't given"], "bonding": "shortest distance across 2.01 Å (O–Sc, the film's atom first); contacts within 1.17 times their covalent radii and 0.7 Å of both atoms' shortest: O–Sc 7.8 per nm² at 2.01–2.19 Å, Gd–S 13.0 per nm² at 2.69–3.21 Å", "structure": {"cell_A": [[-4.281, 6.018, 0.0], [-8.46, -6.018, 0.0], [0.0, 0.0, 53.76]], "symbols": "Sc S S Sc S S Sc S S Sc Sc S S Sc S S Sc S S Sc Sc S S Sc S S Sc S S Sc Sc S S Sc S S Sc S S Sc Sc S S Sc S S Sc S S Sc Sc S S Sc S S Sc S S Sc Sc S S Sc S S Sc S S Sc Sc S S Sc S S Sc S S Sc Gd Gd O O O O Gd Gd Nb Nb O O O O O O O O O O Gd Gd Gd Gd O O O O Gd Gd Nb Nb O O O O O O O O O O Gd Gd Gd Gd O O O O Gd Gd Nb Nb O O O O O O O O O O Gd Gd Gd Gd O O O O Gd Gd Nb Nb O O O O O O O O O O Gd Gd Gd Gd O O O O Gd Gd Nb Nb O O O O O O O O O O Gd Gd", "substrate_atoms": 80, "positions_from_the_learned_potential_A": [[-10.6, -3.0, 7.45], [-8.63, -1.59, 7.19], [-4.11, 1.59, 7.19], [-7.42, -3.01, 8.93], [-1.09, 1.5, 9.06], [-11.66, -1.5, 9.06], [-9.56, 0.0, 8.97], [-4.24, 1.57, 10.79], [-8.5, -1.57, 10.79], [-2.14, 3.01, 10.91], [-7.42, -3.01, 12.67], [-3.21, 4.45, 12.73], [-9.53, -4.45, 12.73], [-0.0, 0.0, 14.46], [-8.45, -1.55, 14.52], [-4.29, 1.55, 14.52], [-2.14, 3.01, 14.57], [-9.47, -4.54, 16.3], [-3.27, 4.54, 16.3], [-7.42, -3.01, 16.36], [-0.0, 0.0, 18.18], [-4.32, 1.53, 18.24], [-8.42, -1.53, 18.24], [-3.19, 0.0, 19.98], [-3.24, 4.56, 20.03], [-1.04, 1.46, 20.03], [-5.33, 3.01, 20.08], [-8.49, -1.44, 21.82], [-4.26, 1.44, 21.82], [-4.28, 6.02, 21.87], [-3.16, 0.02, 23.75], [-1.1, 1.47, 23.72], [-11.67, -1.42, 23.74], [-2.18, 3.04, 25.49], [-4.18, 1.45, 25.71], [-8.57, -1.48, 25.71], [-8.48, -5.97, 25.55], [-11.7, -1.46, 27.27], [-1.13, 1.58, 27.28], [-9.46, -0.08, 28.03], [-4.23, -3.0, 7.45], [-2.26, -1.59, 7.19], [-10.48, 1.59, 7.19], [-5.33, 3.01, 8.93], [-7.46, 1.5, 9.06], [-5.29, -1.5, 9.06], [-3.19, 0.0, 8.97], [-6.33, -4.45, 10.79], [-6.41, 4.45, 10.79], [-4.23, -3.01, 10.91], [-5.33, 3.01, 12.67], [-5.3, -1.57, 12.73], [-7.44, 1.57, 12.73], [-6.37, 0.0, 14.46], [-6.36, 4.47, 14.52], [-6.38, -4.47, 14.52], [-8.51, 3.01, 14.57], [-7.38, 1.48, 16.3], [-5.36, -1.48, 16.3], [-5.33, 3.01, 16.36], [-6.37, 0.0, 18.18], [-6.41, -4.49, 18.24], [-6.33, 4.49, 18.24], [-9.56, 0.0, 19.98], [-5.33, -1.46, 20.03], [-7.41, 1.46, 20.03], [-7.42, -3.01, 20.08], [-2.12, -1.44, 21.82], [-10.63, 1.44, 21.82], [-6.37, 0.0, 21.87], [-9.58, -0.02, 23.75], [-7.5, 1.42, 23.61], [-5.22, -1.45, 23.6], [-8.48, 3.0, 25.35], [-10.58, 1.42, 25.71], [-2.13, -1.42, 25.72], [-6.36, -0.03, 25.41], [-5.23, -1.53, 26.99], [-7.47, 1.46, 26.99], [-3.15, -0.11, 28.03], [-7.0, -2.84, 46.57], [-5.57, 2.56, 46.57], [-7.53, -0.77, 46.31], [-9.49, 2.05, 46.5], [-5.05, 0.49, 46.32], [-7.33, 3.73, 46.46], [-4.2, 5.88, 44.55], [-2.06, 2.87, 44.53], [-8.43, 2.87, 45.15], [-6.29, -0.14, 45.04], [-4.35, 3.46, 45.18], [-8.21, -3.76, 45.19], [-6.8, 1.75, 44.92], [-5.77, -2.03, 44.92], [-10.63, -0.99, 44.71], [-1.95, 0.7, 44.7], [-5.16, 0.47, 43.39], [-3.25, -2.2, 43.56], [-7.41, -0.76, 43.38], [-9.35, 1.89, 43.62], [-5.52, 2.76, 43.19], [-7.05, -3.05, 43.19], [-3.04, -0.11, 43.01], [-9.54, -0.18, 43.01], [-3.31, 2.45, 42.62], [-5.07, 4.9, 42.71], [-9.26, -2.73, 42.63], [-7.51, -5.18, 42.7], [-8.41, 2.88, 40.9], [-6.29, -0.14, 41.37], [-4.2, 5.87, 41.16], [-2.05, 2.87, 41.2], [-8.51, 0.51, 41.19], [-4.06, -0.79, 41.18], [-10.99, -1.21, 41.19], [-1.57, 0.95, 41.19], [-6.25, 2.15, 41.18], [-6.3, -2.45, 41.18], [-9.35, -2.56, 39.66], [-7.5, -5.14, 39.81], [-3.19, 2.29, 39.65], [-5.08, 4.81, 39.85], [-9.67, -0.22, 39.43], [-2.91, -0.07, 39.42], [-7.2, -3.01, 39.14], [-5.37, 2.71, 39.13], [-7.52, -0.66, 38.78], [-9.31, 1.95, 38.93], [-5.04, 0.39, 38.77], [-3.22, -2.23, 38.93], [-12.64, -0.12, 37.09], [-2.06, 2.87, 37.56], [-8.43, 2.86, 37.35], [-6.28, -0.14, 37.39], [-4.28, 3.52, 37.38], [-8.29, -3.8, 37.37], [-6.76, 1.8, 37.38], [-5.8, -2.06, 37.38], [-10.48, -0.86, 37.37], [-2.07, 0.56, 37.38], [-5.12, 0.45, 35.85], [-3.27, -2.13, 36.0], [-7.42, -0.72, 35.84], [-9.31, 1.8, 36.04], [-5.44, 2.78, 35.62], [-7.14, -3.08, 35.61], [-2.97, -0.0, 35.33], [-9.6, -0.3, 35.32], [-3.29, 2.35, 34.97], [-5.08, 4.96, 35.13], [-9.27, -2.62, 34.97], [-7.46, -5.24, 35.12], [-8.42, 2.87, 33.45], [-6.28, -0.14, 33.73], [-4.18, 5.86, 33.59], [-2.04, 2.85, 33.62], [-8.54, 0.56, 33.65], [-4.02, -0.83, 33.65], [-10.98, -1.22, 33.56], [-1.57, 0.92, 33.57], [-6.24, 2.19, 33.63], [-6.31, -2.47, 33.63], [-9.34, -2.61, 32.05], [-7.51, -5.19, 32.13], [-3.21, 2.32, 32.05], [-5.05, 4.89, 32.14], [-9.53, -0.2, 31.86], [-3.02, -0.08, 31.85], [-7.15, -2.99, 31.59], [-5.41, 2.7, 31.59], [-7.39, -0.68, 31.51], [-9.32, 2.0, 31.47], [-5.16, 0.41, 31.51], [-3.25, -2.27, 31.47], [-4.18, 5.87, 30.11], [-2.03, 2.86, 30.12], [-8.42, 2.86, 29.87], [-6.27, -0.15, 29.96], [-4.35, 3.53, 29.79], [-8.2, -3.81, 29.79], [-6.86, 1.72, 29.97], [-5.71, -1.99, 29.97], [-10.44, -0.82, 29.88], [-2.09, 0.52, 29.88], [-4.81, 0.69, 28.85], [-2.96, -1.97, 28.82], [-7.78, -0.86, 28.84], [-9.69, 1.76, 28.83], [-5.4, 2.81, 28.0], [-7.22, -3.0, 28.0]], "relaxed_positions_A": [[-10.6, -3.0, 7.45], [-8.63, -1.59, 7.19], [-4.11, 1.59, 7.19], [-7.42, -3.01, 8.93], [-1.09, 1.5, 9.06], [-11.66, -1.5, 9.06], [-9.56, 0.0, 8.97], [-4.24, 1.57, 10.79], [-8.5, -1.57, 10.79], [-2.14, 3.01, 10.91], [-7.42, -3.01, 12.67], [-3.21, 4.45, 12.73], [-9.53, -4.45, 12.73], [0.0, 0.0, 14.46], [-8.45, -1.55, 14.52], [-4.29, 1.55, 14.52], [-2.14, 3.01, 14.57], [-9.47, -4.54, 16.3], [-3.27, 4.54, 16.3], [-7.42, -3.01, 16.36], [0.0, 0.0, 18.18], [-4.32, 1.53, 18.24], [-8.42, -1.53, 18.24], [-3.19, 0.0, 19.98], [-3.24, 4.56, 20.03], [-1.04, 1.46, 20.03], [-5.33, 3.01, 20.08], [-8.49, -1.44, 21.82], [-4.26, 1.44, 21.82], [-4.28, 6.02, 21.87], [-3.17, 0.02, 23.73], [-1.11, 1.48, 23.74], [-11.69, -1.4, 23.76], [-2.2, 3.05, 25.51], [-4.19, 1.44, 25.68], [-8.57, -1.49, 25.71], [-8.49, -5.94, 25.57], [-11.72, -1.41, 27.31], [-1.17, 1.62, 27.32], [-9.41, -0.14, 28.08], [-4.23, -3.0, 7.45], [-2.26, -1.59, 7.19], [-10.48, 1.59, 7.19], [-5.33, 3.01, 8.93], [-7.46, 1.5, 9.06], [-5.29, -1.5, 9.06], [-3.19, 0.0, 8.97], [-6.33, -4.45, 10.79], [-6.41, 4.45, 10.79], [-4.23, -3.01, 10.91], [-5.33, 3.01, 12.67], [-5.3, -1.57, 12.73], [-7.44, 1.57, 12.73], [-6.37, 0.0, 14.46], [-6.36, 4.47, 14.52], [-6.38, -4.47, 14.52], [-8.51, 3.01, 14.57], [-7.38, 1.48, 16.3], [-5.36, -1.48, 16.3], [-5.33, 3.01, 16.36], [-6.37, 0.0, 18.18], [-6.41, -4.49, 18.24], [-6.33, 4.49, 18.24], [-9.56, 0.0, 19.98], [-5.33, -1.46, 20.03], [-7.41, 1.46, 20.03], [-7.42, -3.01, 20.08], [-2.12, -1.44, 21.82], [-10.63, 1.44, 21.82], [-6.37, 0.0, 21.87], [-9.58, -0.02, 23.73], [-7.49, 1.41, 23.62], [-5.22, -1.46, 23.6], [-8.46, 2.98, 25.36], [-10.58, 1.43, 25.68], [-2.12, -1.42, 25.71], [-6.36, -0.07, 25.42], [-5.19, -1.54, 27.0], [-7.47, 1.42, 26.99], [-3.11, -0.18, 28.08], [-6.89, -2.98, 46.93], [-5.54, 2.57, 46.92], [-7.43, -0.88, 46.7], [-9.34, 1.89, 46.69], [-5.01, 0.46, 46.71], [-7.32, 3.77, 46.6], [-4.13, 5.8, 44.87], [-1.98, 2.79, 44.85], [-8.36, 2.8, 45.34], [-6.22, -0.21, 45.42], [-4.28, 3.41, 45.51], [-8.15, -3.86, 45.53], [-6.73, 1.68, 45.23], [-5.7, -2.1, 45.23], [-10.51, -1.03, 45.07], [-1.92, 0.59, 45.05], [-5.06, 0.35, 43.76], [-3.2, -2.33, 43.68], [-7.37, -0.78, 43.76], [-9.26, 1.86, 43.78], [-5.4, 2.67, 43.48], [-7.02, -3.11, 43.49], [-2.93, -0.16, 43.24], [-9.51, -0.28, 43.26], [-3.21, 2.35, 42.89], [-4.98, 4.82, 42.95], [-9.22, -2.78, 42.9], [-7.46, -5.27, 42.97], [-8.33, 2.82, 41.36], [-6.22, -0.21, 41.77], [-4.12, 5.8, 41.39], [-1.98, 2.79, 41.42], [-8.41, 0.47, 41.41], [-4.03, -0.84, 41.37], [-10.91, -1.3, 41.47], [-1.52, 0.86, 41.46], [-6.11, 2.08, 41.44], [-6.28, -2.5, 41.47], [-9.27, -2.64, 39.94], [-7.39, -5.17, 40.11], [-3.13, 2.24, 39.92], [-4.96, 4.82, 39.98], [-9.58, -0.24, 39.68], [-2.83, -0.16, 39.64], [-7.07, -3.01, 39.37], [-5.32, 2.61, 39.34], [-7.46, -0.69, 38.94], [-9.29, 1.94, 39.18], [-4.89, 0.32, 38.83], [-3.13, -2.36, 39.2], [-12.59, -0.23, 37.33], [-1.95, 2.81, 37.89], [-8.36, 2.8, 37.62], [-6.21, -0.21, 37.55], [-4.2, 3.44, 37.56], [-8.18, -3.9, 37.62], [-6.72, 1.71, 37.59], [-5.73, -2.13, 37.59], [-10.4, -0.91, 37.62], [-2.01, 0.53, 37.58], [-5.1, 0.39, 35.98], [-3.17, -2.14, 36.32], [-7.37, -0.81, 36.02], [-9.24, 1.77, 36.26], [-5.42, 2.7, 35.8], [-7.05, -3.12, 35.82], [-2.93, -0.01, 35.53], [-9.53, -0.39, 35.54], [-3.31, 2.3, 35.0], [-5.05, 4.9, 35.24], [-9.23, -2.75, 35.14], [-7.4, -5.32, 35.25], [-8.38, 2.79, 33.54], [-6.22, -0.21, 33.81], [-4.13, 5.8, 33.74], [-1.99, 2.8, 33.73], [-8.48, 0.48, 33.8], [-3.95, -0.93, 33.8], [-10.93, -1.29, 33.71], [-1.5, 0.87, 33.71], [-6.19, 2.13, 33.75], [-6.29, -2.55, 33.76], [-9.29, -2.67, 32.16], [-7.44, -5.28, 32.24], [-3.13, 2.23, 32.13], [-4.99, 4.84, 32.25], [-9.52, -0.3, 31.98], [-2.92, -0.14, 31.98], [-7.09, -3.06, 31.66], [-5.35, 2.63, 31.67], [-7.34, -0.73, 31.57], [-9.25, 1.92, 31.53], [-5.11, 0.31, 31.59], [-3.21, -2.34, 31.53], [-4.11, 5.78, 30.18], [-1.98, 2.77, 30.15], [-8.37, 2.81, 29.94], [-6.23, -0.2, 30.02], [-4.27, 3.45, 29.85], [-8.16, -3.9, 29.85], [-6.8, 1.67, 30.0], [-5.67, -2.05, 30.0], [-10.34, -0.9, 29.91], [-2.06, 0.4, 29.91], [-4.76, 0.62, 28.91], [-2.94, -2.05, 28.86], [-7.71, -0.91, 28.88], [-9.62, 1.7, 28.88], [-5.36, 2.75, 28.02], [-7.16, -3.05, 28.02]], "largest_force_eV_per_A": 0.028}, "notes_on_the_results": {"warnings": ["Gd₃NbO₇'s bare levels, and so the dipole, are those of its partly filled plane, and may be far from a real surface's. So may the line-up, where the crystals hardly bond.", "In the joined cell, through much of the slab of Gd₃NbO₇, some distances between neighbours have changed by about 0.4 Å beyond any strain, so it may no longer have the structure that is named.", "The 4f electrons of Gd are held in the core, as for a trivalent atom. The earlier builds, which ran the first relaxations and any first HSE06 run, had pslibrary's PAW files with an added f projector that was set by agreement with VASP.", "The film is thin, and has vacuum above it, so one under an electrode could keep more polarisation. Where the cell is wide enough, it may have lost its field by splitting into columns that are polarised in opposite directions, in a pattern that depends on the cell and can differ between the joined cell and the film alone. The comparison with measurements had nearly rigid films, and doesn't test a freed one.", "The pairs of endings were ranked with nearly rigid films, and another could come first if its film were freed too. The standard errors don't allow for that, or for a tie."]}, "run_times": ["structure search with the learned potential PET-MAD and D3 (190 atoms): 748 s on 16 vCPUs (Intel Xeon).", "r²SCAN+rVV10 potentials and edges of a bulk crystal in our DFT code (20 atoms): 6 s on 16 vCPUs (AMD EPYC).", "HSE06 band edges of a bulk crystal in our DFT code (20 atoms): 10 s on 60 vCPUs (AMD EPYC).", "r²SCAN+rVV10 potentials and edges of a bulk crystal in our DFT code (22 atoms): 8 s on 16 vCPUs (AMD EPYC).", "HSE06 band edges of a bulk crystal in our DFT code (22 atoms): 48 s on 60 vCPUs (AMD EPYC).", "r²SCAN+rVV10 relaxation of a slab in our DFT code, 6 runs (110 to 190 atoms): 358 to 4,259 s each on 16 vCPUs (AMD EPYC, Intel Xeon).", "r²SCAN+rVV10 single point of a slab in our DFT code, 6 runs (110 to 190 atoms): 126 to 2,237 s each on 16 vCPUs (AMD EPYC, Intel Xeon).", "r²SCAN+rVV10 relaxation of a slab in our DFT code (80 atoms): 111 s on 16 vCPUs (Intel Xeon).", "r²SCAN+rVV10 single point of a slab in our DFT code (80 atoms): 35 s on 16 vCPUs (AMD EPYC).", "r²SCAN+rVV10 single point of a slab in our DFT code, 2 runs (190 atoms): 213 to 230 s each on 16 vCPUs (AMD EPYC).", "r²SCAN+rVV10 single point of a slab in our DFT code, 3 runs (80 to 110 atoms): 146 to 151 s each on 8 vCPUs (Intel Xeon).", "potentials and band edges of a bulk crystal in our DFT code, in r²SCAN+rVV10, 2 runs (20 to 22 atoms): 9 to 11 s each on 16 vCPUs (AMD EPYC, Intel Xeon).", "r²SCAN+rVV10 relaxation of a slab in our DFT code, by its own optimiser, 2 runs (110 to 190 atoms): 98 to 208 s each on 32 vCPUs (AMD EPYC, Intel Xeon).", "HSE06 band edges of Sc₂S₃, at listed points and over the zone, in our DFT code (20 atoms): 44 s on 16 vCPUs (AMD EPYC).", "HSE06 band edges of Gd₃NbO₇, at listed points and over the zone, in our DFT code (22 atoms): 14 s on 16 vCPUs (AMD EPYC)."]}